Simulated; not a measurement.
{"series": "Adsorption of Hacac on H-ended (100) faces, beyond DFT", "what_changes": "the semiconductor", "about": "These values are gathered from the members' own records, and the series may have further members that aren't given here. A pair of members is compared in the methods that have both. The methods disagree on it if two put it in opposite orders, each by more than any stated margin, and it's otherwise too close to tell if one is within that margin. Signs are counted likewise. A percentage is null where the mean size is within the margin. Agreement between methods doesn't show that they're right.", "quantities": [{"quantity": "adsorption energy, in eV", "methods_and_checks": ["Plane-wave PAW DFT, with one adsorbate in a periodic slab's cell. A learned potential proposed the poses, r²SCAN+rVV10 relaxed the best, and the other functionals took its lowest structure, which they relaxed again on metals and left as it was elsewhere, so another form may be lower in them. Each value is for the lowest structure found in which the adsorbate stays whole, counted from the clean slab and the free adsorbate, and is negative for binding. A member that reacted in every start, or in effect in its lowest structure, is missing. Reactions weren't searched for and no barrier was calculated, so a member with no remark on a lower product may be only metastable too. Members can also differ in their cell, as each one's coverage shows, and unlike surfaces in their slab's thickness and in how fully they're ended. The methods beyond DFT are single points on r²SCAN+rVV10's structures. The RPA takes the whole slab and PBEsol's orbitals, and rSE adds renormalised single excitations. A CCSD(T)-corrected value is RPA+rSE's on the slab, or failing that r²SCAN+rVV10's, plus CCSD(T)'s difference from it on a capped cluster."], "members": [{"member": "Si(100)-(2×1), with one H on each dimer atom", "note": "0.8 per nm²; no bond to the surface; the search also met a lower product of a reaction, at -1.13 eV in r²SCAN+rVV10; in r²SCAN+rVV10 its class is unchecked against measurements; in RPA+rSE its class is unchecked against measurements", "RPA+rSE": -0.45, "RPA": -0.32, "r²SCAN+rVV10": -0.39, "rev-vdW-DF2": -0.35, "RPBE-D3": -0.28, "HSE06-D3": -0.44, "ωB97M-V": -0.55}, {"member": "Si₀.₅Ge₀.₅(100)-(2×1), with one H on each dimer atom", "note": "0.8 per nm²; no bond to the surface; the search also met a lower product of a reaction, at -1.17 eV in r²SCAN+rVV10; in r²SCAN+rVV10 its class is unchecked against measurements; in RPA+rSE its class is unchecked against measurements", "RPA+rSE": -0.49, "RPA": -0.36, "r²SCAN+rVV10": -0.43, "rev-vdW-DF2": -0.37, "RPBE-D3": -0.33, "HSE06-D3": -0.48, "ωB97M-V": -0.57}], "agreement": {"margin": 0.05, "all methods": {"on_each_member's_sign": {"agree": 2, "disagree": 0}, "on_each_pair's_order": {"agree": 0, "disagree": 0, "too_close_to_tell": 1}}, "RPA against RPA+rSE": {"on_each_member's_sign": {"agree": 2, "disagree": 0}, "on_each_pair's_order": {"agree": 0, "disagree": 0, "too_close_to_tell": 1}, "mean_difference": 0.13, "mean_absolute_difference_as_percent_of_the_mean_size": 27.7, "mean_absolute_difference_in_changes_between_members_as_percent_of_their_mean_size": null}, "r²SCAN+rVV10 against RPA+rSE": {"on_each_member's_sign": {"agree": 2, "disagree": 0}, "on_each_pair's_order": {"agree": 0, "disagree": 0, "too_close_to_tell": 1}, "mean_difference": 0.06, "mean_absolute_difference_as_percent_of_the_mean_size": 12.8, "mean_absolute_difference_in_changes_between_members_as_percent_of_their_mean_size": null}, "rev-vdW-DF2 against RPA+rSE": {"on_each_member's_sign": {"agree": 2, "disagree": 0}, "on_each_pair's_order": {"agree": 0, "disagree": 0, "too_close_to_tell": 1}, "mean_difference": 0.11, "mean_absolute_difference_as_percent_of_the_mean_size": 23.4, "mean_absolute_difference_in_changes_between_members_as_percent_of_their_mean_size": null}, "RPBE-D3 against RPA+rSE": {"on_each_member's_sign": {"agree": 2, "disagree": 0}, "on_each_pair's_order": {"agree": 0, "disagree": 0, "too_close_to_tell": 1}, "mean_difference": 0.165, "mean_absolute_difference_as_percent_of_the_mean_size": 35.1, "mean_absolute_difference_in_changes_between_members_as_percent_of_their_mean_size": null}, "HSE06-D3 against RPA+rSE": {"on_each_member's_sign": {"agree": 2, "disagree": 0}, "on_each_pair's_order": {"agree": 0, "disagree": 0, "too_close_to_tell": 1}, "mean_difference": 0.01, "mean_absolute_difference_as_percent_of_the_mean_size": 2.1, "mean_absolute_difference_in_changes_between_members_as_percent_of_their_mean_size": null}, "ωB97M-V against RPA+rSE": {"on_each_member's_sign": {"agree": 2, "disagree": 0}, "on_each_pair's_order": {"agree": 0, "disagree": 0, "too_close_to_tell": 1}, "mean_difference": -0.09, "mean_absolute_difference_as_percent_of_the_mean_size": 19.1, "mean_absolute_difference_in_changes_between_members_as_percent_of_their_mean_size": null}}}]}